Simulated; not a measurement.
{"material": "P4₂/mnm RuO₂(100) on Ia-3 Dy₂O₃(110)", "family": "metals on semiconductors and insulators", "design": {"substrate": "Dy2O3", "film": "RuO2", "fit": 1}, "method": "One abrupt interface between two stoichiometric slabs in vacuum, at 0 K, with the film strained to the substrate. Indices are on the axes of each space group's standard setting. Each crystal was relaxed beforehand in r²SCAN+rVV10 in VASP. The learned potential PET-MAD ranked its faces and endings, and with D3 chose the arrangement, and but for magnetic metals and some other magnets set the film's thinning and inner displacements and each slab's far face, which DFT holds as they are. r²SCAN+rVV10 in our DFT code (PAW, 480 eV, dipole correction) relaxed up to 6 Å on each side of the interface, and the same atoms of each slab alone, for up to three pairs of endings. The values are those of the pair with the highest work of separation less the cost of its two cuts, which is the potential's less what the bare slabs gain in DFT. Band edges are those of the unstrained bulk crystals in HSE06, plus any spin–orbit shift from r²SCAN in VASP, lined up by the atoms' potentials in each slab's middle, and followed to the interface along any field there.", "check_against_measurements": {"summary": "The barriers were compared with published measurements on 249 pairs, whatever face was measured and with a pair's two barriers related by its measured gap, and were 0.45 eV off for electrons and 0.53 for holes (root mean square), with the largest misses on wide gaps. Their differences between two substrates under one metal beat predicting none, though for electrons only narrowly without the gaps of over 5 eV, but those between two metals on one substrate didn't: they were 0.44 eV off against 0.38, though 70% of those measured at 0.2 eV or more had the right sign. The works were compared with those of 62 pairs, mostly from liquid drops on ceramics or glass and then raised by 28% (the median by which the solid metals' calculated surface energies exceed their liquids' measured surface tensions), and were 0.76 J/m² too high on average, most of all on nitrides, SiC and diamond, and their differences were worse than predicting none (1.04 against 0.54 J/m²). The dipole is unchecked. Where two metals' barriers were calculated to differ by 0.65 eV or more, the measured difference was typically a third of that, so a ranking of metals is the calculation's, and may not hold in real contacts. The 25 electron barriers that were calculated at 0.6 eV or less, with 1.5 eV or more for holes, were 0.5 eV too low on average. About a fifth of the library was added after this comparison: most of its magnets, ordered alloys and semimetals, every crystal of over 24 atoms, and those with Pr, Nd or a noble gas. Eleven electron barriers with those metals, seven of them Cr's, were then 0.77 eV off, or 0.43 without Cr on BN, which was 2.2 eV too low. Three more were stopped unfinished.", "properties": {"electron barrier": {"bar": "missed, with an error in a change of substrate of 0.63 eV, against a bar of 0.40 and 1.31 for predicting no change", "least_change_taken_as_resolved": "0.65 eV"}, "hole barrier": {"bar": "missed, with an error in a change of substrate of 0.80 eV, against a bar of 0.40 and 1.71 for predicting no change", "least_change_taken_as_resolved": "0.8 eV"}}, "failed": {"a barrier's change between two metals on one substrate": "an error of 0.44 eV, against a bar of 0.40 and 0.38 for predicting no change", "work of separation": "an error in a change of 1.04 J/m², against a bar of 0.45 and 0.54 for predicting no change"}}, "known_limit": "Against measurements of liquid metals on crystals with a gap, this method's works of separation did worse than predicting no change. They are those of ideal, clean faces, and can be many times the measured ones, above all on diamond, SiC and nitrides. Where our DFT code holds a lanthanide's 4f shell in the core, it uses pslibrary's PAW files with an added f projector. That projector was set by agreement with VASP, so a repeat in VASP isn't wholly independent.", "warnings": ["The 4f electrons of Dy are held in the core, as for a trivalent atom, by pslibrary's PAW files with an added f projector that was set by agreement with VASP.", "Only those faces of Dy₂O₃ that have small cells were tried, so it may have one of lower energy.", "Nothing tests how far the two crystals would react in time, or whether this interface could be grown. Other faces, endings or oxygen contents can give very different values."], "caution": "Some of these results are doubtful; see the notes after them.", "substrate": {"formula": "Dy2O3", "space_group": "Ia-3", "lattice_lengths_A": [10.57, 10.57, 10.57], "face": "(110)", "cells_in_the_ending": 1, "outer_planes_before_relaxing": "DyO₃, Dy₃O₂ at 0.4 Å, O at 0.6 Å, Dy₃O₃ at 2.1 Å", "on_the_relaxed_bare_face": "each element's outermost atom lies at a depth of 0.0 Å for O and 0.2 Å for Dy", "hse06_gap_eV": 5.49, "r2scan_rvv10_gap_without_spin_orbit_coupling_eV": 4.43, "spin_orbit_coupling_included": true, "bare_ionisation_energy_eV": 6.06, "bare_electron_affinity_eV": 0.57}, "film": {"formula": "RuO2", "space_group": "P4_2/mnm", "lattice_lengths_A": [4.469, 4.469, 3.11], "face": "(100)", "cells_in_the_ending": 1, "outer_planes_before_relaxing": "O, Ru at 0.9 Å, O at 1.7 Å, O at 2.2 Å", "on_the_relaxed_bare_face": "each element's outermost atom lies at a depth of 0.0 Å for O and 1.0 Å for Ru", "note": "The lattice lengths are the unstrained crystal's, and the bare levels the strained film's.", "bare_work_function_eV": 5.78}, "fit": "6 cells of RuO₂(100) on 1 of Dy₂O₃(110), with [001] along [1-1-1], in 79.0 Å² and 208 atoms; the film is strained by −1.9% and −3.4% in the plane and +3.5% along its normal", "values": {"electron_barrier_eV": 2.84, "hole_barrier_eV": 2.65, "work_of_separation_J_per_m2": 1.36, "shortest_distance_across_A": 1.92, "interface_dipole_eV": 2.37}, "standard_errors": {"work_of_separation_J_per_m2": 0.02, "electron_barrier_eV": 0.23, "hole_barrier_eV": 0.23, "interface_dipole_eV": 0.13}, "definitions": {"electron_barrier_eV": "The substrate's conduction edge less the Fermi level.", "hole_barrier_eV": "The Fermi level less the substrate's valence edge.", "work_of_separation_J_per_m2": "The energy to part the interface into two relaxed slabs, with the film still strained.", "shortest_distance_across_A": "The shortest distance between an atom of the substrate and one of the film.", "interface_dipole_eV": "How far joining raises the film's levels against the substrate's, from where a common vacuum level puts them.", "standard_errors": "Rough allowances for tied endings, a field in a slab, charge in r²SCAN's bands or a semimetal's gap on the k-mesh. They aren't statistical, and leave out the method's own error."}, "search": ["the learned potential PET-MAD, with D3's dispersion, relaxed 64 placings of 2 pairs of endings, and has a work of separation of 1.26 J/m² for this one", "Dy₂O₃ ends, before relaxing and in one cell of its face, in DyO₃, Dy₃O₂ at 0.4 Å, O at 0.6 Å, Dy₃O₃ at 2.1 Å", "RuO₂ ends, before relaxing and in one cell of its face, in O, Ru at 0.9 Å, O at 1.7 Å, O at 2.2 Å", "the potential has no spin, and was given Y in place of Dy"], "other_endings": ["in the same DFT with Dy₂O₃ ending in Dy₃O₃, DyO₃ at 0.4 Å, DyO₃ at 1.9 Å, Dy₃O₂ at 2.2 Å, which ranks 0.03 J/m² behind: electron barrier 3.30 eV, hole barrier 2.19 eV, dipole +2.11 eV and work of separation 1.33 J/m², with a bare ionisation energy of 5.86 eV for Dy₂O₃ and Ru–O nearest across (its joined cell's furthest atom, of O, moved 1.98 Å; less sure, for a rearranged joined cell)", "another pair of endings ties with the first, in this ranking or in the potential's alone, so its values could have come first"], "bonding": "shortest distance across 1.92 Å (Ru–O, the film's atom first); contacts within 1.17 times their covalent radii and 0.7 Å of both atoms' shortest: Ru–O 3.8 per nm² at 1.92–2.16 Å, O–Dy 8.9 per nm² at 2.09–2.98 Å, Ru–Dy 1.3 per nm² at 3.03 Å", "structure": {"cell_A": [[9.154, 0.0, 0.0], [-3.051, 8.63, 0.0], [0.0, 0.0, 46.08]], "symbols": "Dy O O O Dy Dy O O O Dy O Dy O O Dy Dy O O Dy O Dy O O O Dy Dy O O O Dy O Dy O O Dy Dy O O Dy O Dy O O O Dy Dy O O O Dy O Dy O O Dy Dy O O Dy O Dy O O O Dy Dy O O O Dy O Dy O O Dy Dy O O Dy O Dy O O O Dy Dy O O O Dy O Dy O O Dy Dy O O Dy O O Ru O O Ru O O Ru O O Ru O O Ru O O Ru O O Ru O O Ru O O Ru O O Ru O O Ru O O Ru O O Ru O O Ru O O Ru O O Ru O O Ru O O Ru O O Ru O O Ru O O Ru O O Ru O O Ru O O Ru O O Ru O O Ru O O Ru O O Ru O O Ru O O Ru O O Ru O O Ru O O Ru O O Ru O O Ru O O Ru O", "substrate_atoms": 100, "positions_from_the_learned_potential_A": [[1.73, 5.12, 7.17], [5.41, 7.99, 7.14], [5.15, 0.82, 7.13], [3.92, 5.13, 7.21], [4.37, 2.92, 7.37], [-1.75, 7.25, 7.39], [6.48, 3.27, 7.53], [2.04, 3.06, 7.46], [-0.43, 5.51, 7.34], [7.3, 1.18, 7.55], [-0.76, 8.54, 8.76], [4.39, 6.59, 8.76], [2.03, 6.39, 8.89], [-0.49, 2.27, 9.04], [-1.5, 4.28, 9.01], [1.5, 8.61, 9.08], [6.59, 6.32, 9.16], [4.01, 2.17, 9.4], [1.68, 2.01, 9.36], [6.78, 0.09, 9.41], [-1.33, 7.39, 10.78], [6.59, 3.24, 10.82], [4.06, 5.6, 10.8], [-0.47, 5.25, 10.91], [1.72, 5.67, 11.0], [7.81, 1.36, 10.99], [2.05, 3.47, 11.07], [0.83, 7.83, 11.15], [0.85, 0.79, 11.16], [4.39, 3.39, 11.23], [3.9, 8.62, 12.54], [7.43, 4.45, 12.62], [-2.32, 6.71, 12.63], [3.78, 1.84, 12.77], [4.58, 6.47, 12.86], [1.53, 2.16, 12.86], [-0.73, 2.48, 12.95], [2.32, 6.24, 13.09], [1.72, 8.49, 13.1], [5.25, 4.32, 13.18], [7.82, 0.94, 14.49], [2.2, 3.51, 14.56], [-0.85, 5.11, 14.57], [1.0, 0.86, 14.65], [-1.72, 7.27, 14.73], [4.38, 2.96, 14.73], [0.47, 7.7, 14.8], [5.11, 7.37, 14.88], [5.63, 1.09, 14.89], [1.33, 5.53, 14.97], [5.38, 4.23, 16.28], [1.33, 2.3, 16.35], [8.16, 2.11, 16.36], [2.58, 6.61, 16.51], [4.58, 0.0, 16.6], [-1.53, 4.32, 16.6], [3.53, 2.02, 16.68], [-2.05, 6.52, 16.83], [4.77, 6.33, 16.84], [0.73, 4.4, 16.92], [4.77, 3.1, 18.22], [0.47, 7.54, 18.3], [1.0, 1.26, 18.31], [5.63, 0.93, 18.39], [7.82, 1.36, 18.46], [1.72, 5.67, 18.46], [5.11, 7.77, 18.54], [6.95, 3.52, 18.62], [3.9, 5.12, 18.63], [-1.72, 7.69, 18.7], [0.86, 4.31, 20.02], [4.37, 0.14, 20.08], [3.8, 2.42, 20.16], [6.82, 6.17, 20.29], [1.53, 2.13, 20.37], [4.58, 6.48, 20.35], [2.34, 6.81, 20.41], [8.43, 1.9, 20.64], [-1.31, 4.19, 20.52], [-0.88, 8.59, 20.54], [1.77, 5.34, 22.02], [5.21, 7.8, 22.21], [5.27, 0.83, 22.01], [4.1, 5.14, 22.1], [4.37, 2.97, 22.26], [-1.74, 7.31, 22.26], [6.58, 3.36, 22.2], [2.08, 3.16, 22.34], [-0.46, 5.42, 22.41], [7.39, 1.2, 22.57], [2.35, 0.3, 23.13], [4.44, 6.52, 23.93], [2.26, 6.68, 23.71], [-0.54, 2.09, 24.25], [7.65, 4.19, 23.89], [4.36, 0.01, 23.86], [6.56, 6.07, 24.37], [3.6, 2.02, 24.84], [1.59, 2.14, 24.19], [6.07, 1.56, 24.54], [3.05, 6.82, 38.95], [1.52, 7.42, 38.02], [3.05, 8.4, 37.17], [1.53, 6.23, 36.56], [3.05, 5.34, 35.7], [4.58, 0.15, 34.81], [3.05, 6.62, 34.25], [1.53, 7.48, 33.37], [3.05, 8.31, 32.46], [1.52, 6.16, 31.97], [3.04, 5.31, 31.06], [4.58, 0.16, 30.23], [3.05, 6.61, 29.64], [1.54, 7.56, 28.79], [3.11, 8.44, 27.97], [1.54, 6.28, 27.39], [2.88, 5.23, 26.44], [1.59, 8.47, 25.99], [6.1, 2.51, 38.95], [4.58, 3.11, 38.02], [6.1, 4.09, 37.17], [4.58, 1.91, 36.56], [6.1, 1.03, 35.7], [4.58, 4.46, 34.81], [6.11, 2.3, 34.25], [4.58, 3.17, 33.37], [6.1, 4.0, 32.46], [4.57, 1.84, 31.97], [6.11, 1.0, 31.07], [4.56, 4.45, 30.19], [6.11, 2.3, 29.63], [4.61, 3.18, 28.72], [6.06, 4.17, 27.91], [4.7, 1.9, 27.25], [6.22, 0.91, 26.32], [4.43, 4.73, 25.39], [-0.0, 6.82, 38.95], [-1.53, 7.42, 38.02], [-0.0, 8.4, 37.17], [-1.52, 6.23, 36.56], [-0.0, 5.34, 35.7], [1.53, 0.15, 34.81], [0.0, 6.62, 34.25], [-1.52, 7.48, 33.37], [-0.01, 8.31, 32.46], [-1.53, 6.16, 31.97], [0.0, 5.32, 31.06], [1.51, 0.14, 30.19], [-0.0, 6.64, 29.63], [-1.53, 7.5, 28.73], [-0.02, 8.46, 27.98], [-1.46, 6.24, 27.25], [0.14, 5.24, 26.56], [1.43, 0.24, 25.62], [3.05, 2.51, 38.95], [1.52, 3.11, 38.02], [3.05, 4.09, 37.17], [1.53, 1.91, 36.56], [3.05, 1.03, 35.7], [1.53, 4.46, 34.81], [3.05, 2.3, 34.25], [1.53, 3.17, 33.37], [3.05, 4.0, 32.46], [1.52, 1.84, 31.97], [3.04, 1.01, 31.07], [1.53, 4.41, 30.2], [3.07, 2.26, 29.59], [1.52, 3.12, 28.73], [3.04, 4.01, 27.87], [1.45, 1.97, 27.16], [3.11, 1.03, 26.48], [1.43, 4.31, 25.39], [6.1, 6.82, 38.95], [4.58, 7.42, 38.02], [6.1, 8.4, 37.17], [4.58, 6.23, 36.56], [6.1, 5.34, 35.7], [7.63, 0.15, 34.81], [6.11, 6.62, 34.25], [4.58, 7.48, 33.37], [6.1, 8.31, 32.46], [4.57, 6.16, 31.97], [6.1, 5.31, 31.06], [7.63, 0.11, 30.2], [6.11, 6.58, 29.59], [4.57, 7.45, 28.72], [6.06, 8.37, 27.85], [4.5, 6.21, 27.22], [6.12, 5.35, 26.37], [4.58, 8.32, 25.43], [-0.0, 2.51, 38.95], [7.63, 3.11, 38.02], [-0.0, 4.09, 37.17], [7.63, 1.91, 36.56], [-0.0, 1.03, 35.7], [-1.53, 4.46, 34.81], [0.0, 2.3, 34.25], [7.63, 3.17, 33.37], [-0.01, 4.0, 32.46], [7.62, 1.84, 31.97], [-0.01, 0.99, 31.06], [-1.53, 4.45, 30.2], [-0.03, 2.27, 29.6], [7.6, 3.2, 28.72], [0.03, 4.07, 27.99], [7.59, 1.97, 27.21], [-0.22, 0.89, 26.3], [-1.43, 4.29, 25.98]], "relaxed_positions_A": [[1.73, 5.12, 7.17], [5.41, 7.99, 7.14], [5.15, 0.82, 7.13], [3.92, 5.13, 7.21], [4.37, 2.92, 7.37], [-1.75, 7.25, 7.39], [6.48, 3.27, 7.53], [2.04, 3.06, 7.46], [-0.43, 5.51, 7.34], [7.3, 1.18, 7.55], [-0.76, 8.54, 8.76], [4.39, 6.59, 8.76], [2.03, 6.39, 8.89], [-0.49, 2.27, 9.04], [-1.5, 4.28, 9.01], [1.5, 8.61, 9.08], [6.59, 6.32, 9.16], [4.01, 2.17, 9.4], [1.68, 2.01, 9.36], [6.78, 0.09, 9.41], [-1.33, 7.39, 10.78], [6.59, 3.24, 10.82], [4.06, 5.6, 10.8], [-0.47, 5.25, 10.91], [1.72, 5.67, 11.0], [7.81, 1.36, 10.99], [2.05, 3.47, 11.07], [0.83, 7.83, 11.15], [0.85, 0.79, 11.16], [4.39, 3.39, 11.23], [3.9, 8.62, 12.54], [7.43, 4.45, 12.62], [-2.32, 6.71, 12.63], [3.78, 1.84, 12.77], [4.58, 6.47, 12.86], [1.53, 2.16, 12.86], [-0.73, 2.48, 12.95], [2.32, 6.24, 13.09], [1.72, 8.49, 13.1], [5.25, 4.32, 13.18], [7.82, 0.94, 14.49], [2.2, 3.51, 14.56], [-0.85, 5.11, 14.57], [1.0, 0.86, 14.65], [-1.72, 7.27, 14.73], [4.38, 2.96, 14.73], [0.47, 7.7, 14.8], [5.11, 7.37, 14.88], [5.63, 1.09, 14.89], [1.33, 5.53, 14.97], [5.38, 4.23, 16.28], [1.33, 2.3, 16.35], [8.16, 2.11, 16.36], [2.58, 6.61, 16.51], [4.58, 0.0, 16.6], [-1.53, 4.32, 16.6], [3.53, 2.02, 16.68], [-2.05, 6.52, 16.83], [4.77, 6.33, 16.84], [0.73, 4.4, 16.92], [4.77, 3.1, 18.22], [0.47, 7.54, 18.3], [1.0, 1.26, 18.31], [5.63, 0.93, 18.39], [7.82, 1.36, 18.46], [1.72, 5.67, 18.46], [5.11, 7.77, 18.54], [6.95, 3.52, 18.62], [3.9, 5.12, 18.63], [-1.72, 7.69, 18.7], [0.87, 4.31, 20.02], [4.36, 0.14, 20.07], [3.8, 2.42, 20.15], [6.82, 6.17, 20.28], [1.53, 2.14, 20.35], [4.57, 6.47, 20.35], [2.33, 6.8, 20.43], [8.43, 1.91, 20.61], [-1.3, 4.2, 20.5], [-0.88, 8.59, 20.55], [1.77, 5.33, 22.03], [5.21, 7.79, 22.2], [5.27, 0.82, 21.98], [4.09, 5.15, 22.11], [4.37, 2.96, 22.24], [-1.74, 7.31, 22.25], [6.56, 3.37, 22.13], [2.09, 3.15, 22.32], [-0.46, 5.44, 22.38], [7.38, 1.2, 22.52], [2.37, 0.3, 23.13], [4.46, 6.53, 23.94], [2.25, 6.62, 23.82], [-0.57, 2.17, 24.11], [7.61, 4.21, 23.83], [4.39, 0.01, 23.84], [6.58, 6.12, 24.38], [3.55, 2.02, 24.88], [1.55, 2.12, 24.14], [6.03, 1.56, 24.46], [3.06, 6.84, 38.88], [1.54, 7.44, 37.95], [3.06, 8.42, 37.1], [1.54, 6.25, 36.49], [3.06, 5.36, 35.63], [4.59, 0.16, 34.74], [3.07, 6.64, 34.18], [1.54, 7.5, 33.3], [3.06, 8.33, 32.39], [1.54, 6.17, 31.9], [3.06, 5.31, 31.0], [4.59, 0.15, 30.15], [3.08, 6.61, 29.56], [1.56, 7.54, 28.72], [3.12, 8.44, 27.89], [1.57, 6.29, 27.29], [2.85, 5.24, 26.28], [1.57, 8.5, 25.95], [6.11, 2.52, 38.88], [4.59, 3.12, 37.95], [6.12, 4.1, 37.1], [4.59, 1.93, 36.49], [6.12, 1.04, 35.63], [4.59, 4.48, 34.74], [6.12, 2.32, 34.18], [4.59, 3.18, 33.3], [6.11, 4.01, 32.39], [4.59, 1.86, 31.9], [6.12, 1.0, 31.0], [4.58, 4.45, 30.11], [6.11, 2.3, 29.56], [4.6, 3.2, 28.65], [6.08, 4.16, 27.84], [4.69, 1.91, 27.21], [6.23, 0.93, 26.29], [4.49, 4.68, 25.32], [0.01, 6.84, 38.88], [-1.51, 7.44, 37.95], [0.01, 8.42, 37.1], [-1.51, 6.25, 36.49], [0.01, 5.36, 35.63], [1.54, 0.16, 34.74], [0.02, 6.64, 34.18], [-1.51, 7.5, 33.3], [0.01, 8.33, 32.39], [-1.52, 6.17, 31.9], [0.01, 5.32, 31.0], [1.52, 0.12, 30.12], [0.01, 6.62, 29.56], [-1.5, 7.49, 28.66], [-0.0, 8.47, 27.92], [-1.42, 6.23, 27.18], [0.2, 5.22, 26.47], [1.47, 0.24, 25.61], [3.06, 2.52, 38.88], [1.54, 3.12, 37.95], [3.06, 4.1, 37.1], [1.54, 1.93, 36.49], [3.06, 1.04, 35.63], [1.54, 4.48, 34.74], [3.07, 2.32, 34.18], [1.54, 3.18, 33.3], [3.06, 4.01, 32.39], [1.54, 1.86, 31.9], [3.06, 1.01, 31.0], [1.55, 4.43, 30.12], [3.07, 2.26, 29.51], [1.54, 3.16, 28.67], [3.07, 4.03, 27.77], [1.46, 1.97, 27.12], [3.08, 1.04, 26.46], [1.43, 4.23, 25.29], [6.11, 6.84, 38.88], [4.59, 7.44, 37.95], [6.12, 8.42, 37.1], [4.59, 6.25, 36.49], [6.12, 5.36, 35.63], [7.64, 0.16, 34.74], [6.12, 6.64, 34.18], [4.59, 7.5, 33.3], [6.11, 8.33, 32.39], [4.59, 6.17, 31.9], [6.11, 5.32, 30.99], [7.65, 0.11, 30.1], [6.12, 6.56, 29.51], [4.59, 7.44, 28.63], [6.1, 8.34, 27.77], [4.53, 6.22, 27.11], [6.15, 5.34, 26.34], [4.57, 8.36, 25.34], [0.01, 2.52, 38.88], [7.64, 3.12, 37.95], [0.01, 4.1, 37.1], [7.64, 1.93, 36.49], [0.01, 1.04, 35.63], [-1.51, 4.48, 34.74], [0.02, 2.32, 34.18], [7.65, 3.18, 33.3], [0.01, 4.01, 32.39], [7.64, 1.86, 31.9], [0.01, 0.99, 30.99], [-1.52, 4.45, 30.13], [0.0, 2.28, 29.54], [7.62, 3.21, 28.68], [0.02, 4.08, 27.93], [7.6, 1.98, 27.15], [-0.22, 0.88, 26.26], [-1.41, 4.27, 25.92]], "largest_force_eV_per_A": 0.035}, "notes_on_the_results": {"warnings": ["The joined cell has rearranged, moving an atom of O in Dy₂O₃ by 1.7 Å, and another search could end elsewhere."]}, "run_times": ["structure search with the learned potential PET-MAD and D3 (208 atoms): 575 s on 16 vCPUs (AMD EPYC).", "r²SCAN+rVV10 potentials and edges of a bulk crystal in our DFT code (40 atoms): 9 s on 16 vCPUs (AMD EPYC).", "HSE06 band edges of a bulk crystal in our DFT code (40 atoms): 116 s on 60 vCPUs (AMD EPYC).", "r²SCAN+rVV10 relaxation of a slab in our DFT code, 5 runs (100 to 208 atoms): 101 to 1,439 s each on 16 vCPUs (Intel Xeon).", "r²SCAN+rVV10 single point of a slab in our DFT code, 2 runs (208 atoms): 212 to 356 s each on 60 vCPUs (AMD EPYC, Intel Xeon).", "r²SCAN+rVV10 single point of a slab in our DFT code, 3 runs (100 to 108 atoms): 97 to 194 s each on 16 vCPUs (Intel Xeon)."]}